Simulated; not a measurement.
{"subject": "Segregation of Al to the Σ9 (114)[1-10] symmetric tilt boundary of Ir (fcc)", "series": ["Guests at the Σ9 (114)[1-10] symmetric tilt boundary of Ir (fcc), in which the guest changes", "Al at the grain boundaries of Ir (fcc), in which the boundary changes", "Al at the Σ9 (114)[1-10] symmetric tilt boundary of fcc metals, in which the host changes"], "method": "Plane-wave PAW r²SCAN, at a cutoff of 570 eV, with no spin–orbit coupling, zero-point energy or entropy. The periodic cell has 200 sites and one guest for every 1.25 nm² of the boundary, 10.9 Å from its images. Its size is fixed, and its second boundary, whose atoms are held, is 11.6 Å away. The learned potential PET-MAD proposed forms at the boundary from 31 starts. r²SCAN relaxed 7 of those forms, mostly the likeliest to be lowest. The perfect crystal, in a cell of 108 sites, was searched likewise. The starts had the guest both on sites and in holes, and an atom that it replaces goes to the perfect crystal. A guest beside a vacancy wasn't tried, and a large one may lie lower there. Relaxations ran to 0.015 eV/Å, looser than the program's default, on 4 k-points with a Gaussian smearing of 0.25 eV. Each energy is a single point on 21 k-points, at a smearing of 0.15 eV, with a search for lower electronic states, extrapolated to no smearing. In those the program solves a few k-points and interpolates to the rest, which isn't its default, and the search's trials take a coarser mesh. The other cells' meshes are about as dense. The other methods are such single points on r²SCAN's lowest structures, scaled to their own volume of Ir: PBEsol (330 eV, lengths × 0.9959) and RPBE (330 eV, lengths × 1.011). Neighbours are an element's atoms up to 1.25 times as far as its nearest. A segregation energy is a form's energy less that of the guest's lowest form in the perfect crystal, so a negative one means that the boundary binds it. Whether the guest would dissolve or precipitate isn't tested.", "known_errors": "In our tests on 14 cases in metals, twice the area moved the lowest segregation energy by 0.04 eV on average (6% of the mean size, and at most 0.20 eV), and the change in the work of separation by 0.05 eV on average (5% of the mean size, and at most 0.39 eV). Harder searches on other potentials found a form over 0.05 eV lower, in the bulk or at the boundary, in none of 40 random cases, and on the faces in 1 of 40.", "lab_check": "This sort missed its lab check, of segregation energies in metals. Differences between guests' enthalpies in one metal were off by 0.43 eV, or 139% of their measured size. The median of three of our higher-energy boundaries stood for a polycrystal. Ours is the lowest site's energy at 0 K, while a measurement is made hot, and averages over many sites.", "clean_boundary": {"method": "r²SCAN", "crystal": "fcc", "sigma": 9, "disorientation_deg": 38.94, "energy_J_m2": 1.63, "excess_volume_A": 0.31, "work_of_separation_J_m2": 4.76, "roomiest_hole_radius_A": 2.07, "roomiest_hole_radius_in_the_bulk_A": 1.92, "repeat_in_coincidence_cells": 1, "found_by": "A search of 18,417 trials on interatomic potentials, ranked by the learned PET-MAD, varied the grains' slide, the boundary's number of atoms and its repeat, at the crystal's composition. r²SCAN relaxed the lowest candidates, and this is the lowest of those that ended soundly, or the simplest that ties with it. Another form lies within 3% of its energy."}, "in_the_perfect_crystal": [{"form": "in place of Ir", "r²SCAN": {"site_without_the_guest": {"neighbours": "12 Ir at a mean 2.72 Å", "Voronoi_volume_A3": 14.2}, "guest_to_neighbours_A": {"Ir": [2.71, 2.71, 2.71, 2.71, 2.71, 2.71, 2.71, 2.71, 2.71, 2.71, 2.71, 2.71]}, "guest_Voronoi_volume_A3": 14.1, "largest_move_of_the_host_A": 0.01, "guest_Bader_charge_e": 2.32}}], "at_the_boundary": [{"form": "in place of Ir, 0.5 Å from the plane", "such_places_per_nm2": 3.19, "r²SCAN": {"site_without_the_guest": {"neighbours": "11 Ir at a mean 2.72 Å", "Voronoi_volume_A3": 15.0}, "guest_to_neighbours_A": {"Ir": [2.55, 2.55, 2.59, 2.6, 2.62, 2.62, 2.78, 2.78, 3.0, 3.0, 3.04]}, "guest_Voronoi_volume_A3": 15.0, "largest_move_of_the_host_A": 0.07, "guest_Bader_charge_e": 2.26, "segregation_energy_eV": -0.36}}, {"form": "in place of Ir, 2.2 Å from the plane (the roomiest site)", "such_places_per_nm2": 3.19, "r²SCAN": {"site_without_the_guest": {"neighbours": "11 Ir at a mean 2.76 Å", "Voronoi_volume_A3": 15.8}, "guest_to_neighbours_A": {"Ir": [2.64, 2.68, 2.68, 2.71, 2.71, 2.81, 2.83, 2.83, 2.85, 2.85, 2.93]}, "guest_Voronoi_volume_A3": 16.0, "largest_move_of_the_host_A": 0.07, "guest_Bader_charge_e": 2.21, "segregation_energy_eV": -0.26}}, {"form": "in place of Ir, 3.4 Å from the plane", "such_places_per_nm2": 3.19, "r²SCAN": {"site_without_the_guest": {"neighbours": "11 Ir at a mean 2.71 Å", "Voronoi_volume_A3": 14.7}, "guest_to_neighbours_A": {"Ir": [2.59, 2.61, 2.61, 2.72, 2.73, 2.74, 2.74, 2.74, 2.74, 2.8, 2.8]}, "guest_Voronoi_volume_A3": 14.7, "largest_move_of_the_host_A": 0.06, "guest_Bader_charge_e": 2.26, "segregation_energy_eV": -0.22}}, {"form": "in place of Ir, 3.0 Å from the plane", "such_places_per_nm2": 3.19, "r²SCAN": {"site_without_the_guest": {"neighbours": "11 Ir at a mean 2.68 Å", "Voronoi_volume_A3": 14.2}, "guest_to_neighbours_A": {"Ir": [2.51, 2.59, 2.59, 2.65, 2.65, 2.67, 2.67, 2.75, 2.75, 2.76, 2.82]}, "guest_Voronoi_volume_A3": 14.2, "largest_move_of_the_host_A": 0.08, "guest_Bader_charge_e": 2.3, "segregation_energy_eV": -0.22}}, {"form": "in place of Ir, 2.7 Å from the plane", "such_places_per_nm2": 3.19, "r²SCAN": {"site_without_the_guest": {"neighbours": "11 Ir at a mean 2.67 Å", "Voronoi_volume_A3": 14.2}, "guest_to_neighbours_A": {"Ir": [2.57, 2.57, 2.6, 2.62, 2.62, 2.66, 2.69, 2.69, 2.75, 2.75, 2.83]}, "guest_Voronoi_volume_A3": 14.1, "largest_move_of_the_host_A": 0.07, "guest_Bader_charge_e": 2.3, "segregation_energy_eV": -0.21}}, {"form": "in place of Ir, 1.7 Å from the plane", "such_places_per_nm2": 3.19, "r²SCAN": {"site_without_the_guest": {"neighbours": "12 Ir at a mean 2.73 Å", "Voronoi_volume_A3": 14.3}, "guest_to_neighbours_A": {"Ir": [2.57, 2.57, 2.67, 2.67, 2.71, 2.72, 2.72, 2.73, 2.73, 2.83, 2.86, 2.87]}, "guest_Voronoi_volume_A3": 14.2, "largest_move_of_the_host_A": 0.04, "guest_Bader_charge_e": 2.31, "segregation_energy_eV": -0.07}}, {"form": "in place of Ir, 3.7 Å from the plane (the tightest site)", "such_places_per_nm2": 3.19, "r²SCAN": {"site_without_the_guest": {"neighbours": "12 Ir at a mean 2.71 Å", "Voronoi_volume_A3": 14.1}, "guest_to_neighbours_A": {"Ir": [2.58, 2.61, 2.61, 2.69, 2.69, 2.71, 2.73, 2.73, 2.77, 2.78, 2.82, 2.83]}, "guest_Voronoi_volume_A3": 14.1, "largest_move_of_the_host_A": 0.06, "guest_Bader_charge_e": 2.31, "segregation_energy_eV": 0.13}}], "lowest_form": {"segregation_energy_eV": {"r²SCAN": -0.36, "PBEsol": -0.42, "RPBE": -0.36}, "agreement": "The methods agree on the sign. In r²SCAN, PBEsol and RPBE the boundary binds the guest. They span 0.06 eV, or 14% of the largest."}, "cohesion": {"method": "The cell is parted at the weakest cut that was found for the clean boundary (others may be as weak) by 13 Å of vacuum, with a dipole correction, and relaxed. The change in the work of separation is the guest's energy on the faces less that in its lowest form at the boundary (Rice and Wang's measure), so a positive one strengthens it and a negative one embrittles it. This is ideal brittle parting, with no plasticity, and it matters only as far as the guest gathers there. r²SCAN relaxed 5 of the potential's forms on the faces.", "lab_check": "This sort passed its lab check, of the sign of a guest's effect on cohesion in metals. Most of those measurements are loose, and the size of the change is unchecked.", "doubts": ["Some of these results are doubtful; see the notes after them."], "with_the_guest_in_its_lowest_form_on_or_just_under_either_face": {"form": "in place of Ir, 2.2 Å beneath the outermost plane of a face", "r²SCAN": {"site_without_the_guest": {"neighbours": "11 Ir at a mean 2.66 Å", "Voronoi_volume_A3": 13.9}, "guest_to_neighbours_A": {"Ir": [2.51, 2.51, 2.58, 2.64, 2.64, 2.64, 2.66, 2.7, 2.7, 2.75, 2.75]}, "guest_Voronoi_volume_A3": 13.7, "largest_move_of_the_host_A": 0.08, "guest_Bader_charge_e": 2.35, "change_in_work_function_eV": -0.02, "segregation_energy_eV": -0.83}, "change_in_work_of_separation_eV_per_guest": {"r²SCAN": -0.47, "PBEsol": -0.36, "RPBE": -0.39}, "at_this_coverage": {"r²SCAN": {"J_m2": -0.06, "percent_of_the_clean_work": -1.3}}, "agreement": "The methods agree on the sign. In r²SCAN, PBEsol and RPBE it lowers the work of separation of the boundary. They span 0.11 eV, or 23% of the largest."}, "with_the_guest_left_where_that_cut_finds_it": {"form": "in place of Ir, in the outermost plane of a face", "r²SCAN": {"site_without_the_guest": {"neighbours": "8 Ir at a mean 2.71 Å"}, "guest_to_neighbours_A": {"Ir": [2.59, 2.59, 2.73, 2.74, 2.78, 2.78, 2.87, 2.87]}, "largest_move_of_the_host_A": 0.06, "guest_Bader_charge_e": 1.74, "change_in_work_function_eV": -0.13, "segregation_energy_eV": -0.59}, "change_in_work_of_separation_eV_per_guest": {"r²SCAN": -0.24, "PBEsol": -0.31, "RPBE": -0.12}, "at_this_coverage": {"r²SCAN": {"J_m2": -0.03, "percent_of_the_clean_work": -0.6}}, "agreement": "The methods agree on the sign. In r²SCAN, PBEsol and RPBE it lowers the work of this parting, which isn't the easiest. They span 0.19 eV, or 61% of the largest."}, "notes_on_the_results": {"doubts": ["The parted cell's thin grains or its second boundary changed as it relaxed. "]}}, "structure": {"about": "The lowest form at the boundary, relaxed in r²SCAN, in Å, from the guest outwards. The boundary is normal to z.", "cell": [[10.875, 0.0, 0.0], [5.438, 11.535, 0.0], [0.0, 0.0, 23.283]], "atoms": "Al 0.00 0.00 0.00; Ir -1.35 0.78 -2.02; Ir 1.35 0.79 -2.02; Ir 1.34 -0.12 2.22; Ir -1.34 -0.12 2.22; Ir -1.36 -2.21 0.35; Ir 1.36 -2.21 0.35; Ir 2.78 0.10 0.06; Ir -2.78 0.10 0.06; Ir -1.36 2.36 1.25; Ir 1.36 2.37 1.25; Ir 0.00 2.90 -0.89; Ir -1.35 -1.86 -2.61; Ir 1.36 -1.86 -2.61; Ir 0.00 1.80 3.50; Ir 0.00 -3.79 -1.31; Ir 2.72 2.89 -0.90; Ir -2.72 2.89 -0.90; Ir 0.00 0.00 -4.14; Ir -1.36 -2.67 2.95; Ir 1.36 -2.67 2.95; Ir 0.00 2.61 -3.43; Ir 0.00 -0.80 4.43; Ir 0.00 -4.43 1.34; Ir 4.07 0.78 -2.07; Ir -4.07 0.78 -2.07; Ir -4.07 -2.21 0.35; Ir 4.07 -2.21 0.34; Ir 4.07 -0.12 2.28; Ir -4.07 -0.12 2.29; Ir 2.71 1.81 3.51; Ir -2.72 1.81 3.51; Ir -2.72 -3.80 -1.30; Ir 2.72 -3.80 -1.30; Ir 4.07 2.34 1.26; Ir -4.08 2.34 1.26; Ir 2.71 0.00 -4.17; Ir -2.72 0.00 -4.17; Ir 0.00 4.38 2.45; Ir 2.72 2.63 -3.45; Ir -2.72 2.63 -3.45; Ir 1.36 5.01 0.13; Ir -1.36 5.01 0.13; Ir -4.07 -1.86 -2.63; Ir 4.08 -1.86 -2.63; Ir 2.71 -0.80 4.44; Ir -2.72 -0.80 4.44; Ir 5.44 0.10 0.07; Ir 2.73 -4.49 1.40; Ir -2.73 -4.49 1.40; Ir 0.00 -2.52 -4.93; Ir 0.00 5.18 -2.25; Ir 4.08 -2.67 2.95; Ir -4.08 -2.67 2.95; Ir 2.73 4.40 2.45; Ir -2.73 4.40 2.45; Ir 1.36 -4.45 -3.56; Ir -1.36 -4.45 -3.56; Ir 1.36 1.13 5.76; Ir -1.36 1.13 5.76; Ir 1.36 1.94 -5.61; Ir -1.36 1.94 -5.61; Ir 0.00 -3.32 5.18; Ir -2.72 -2.52 -4.94; Ir 2.72 -2.52 -4.94; Ir 1.36 3.73 4.76; Ir -1.36 3.73 4.76; Ir 5.44 2.90 -0.90; Ir 2.72 5.17 -2.25; Ir -2.72 5.17 -2.25; Ir 4.08 5.01 0.13; Ir 1.36 -5.23 3.74; Ir -1.36 -5.23 3.74; Ir 1.36 4.57 -4.59; Ir -1.36 4.57 -4.59; Ir -1.36 -0.59 -6.45; Ir 1.36 -0.59 -6.45; Ir 5.44 1.80 3.51; Ir 2.71 -3.32 5.19; Ir -2.72 -3.32 5.19; Ir -5.44 -3.79 -1.30; Ir -5.44 0.00 -4.17; Ir 5.44 2.62 -3.45; Ir 1.35 -1.39 6.69; Ir -1.36 -1.39 6.69; Ir -4.08 -4.44 -3.56; Ir -5.44 -0.80 4.45; Ir 4.08 1.14 5.77; Ir -4.08 1.14 5.77; Ir -5.44 -4.47 1.36; Ir 4.08 1.94 -5.62; Ir -4.08 1.94 -5.62; Ir 4.08 3.73 4.76; Ir 5.44 4.38 2.44; Ir -4.08 -5.23 3.75; Ir 4.07 4.56 -4.59; Ir -4.08 -0.59 -6.45; Ir 4.08 -0.59 -6.45; Ir 0.00 3.06 7.05; Ir 0.00 -5.05 -5.87; Ir -5.44 -2.52 -4.94; Ir 5.44 5.18 -2.24; Ir 0.00 3.88 -6.87; Ir 1.36 -3.11 -7.19; Ir -1.36 -3.11 -7.19; Ir 4.07 -1.39 6.69; Ir -4.07 -1.39 6.69; Ir 0.00 1.31 -7.89; Ir 0.00 0.53 8.08; Ir 2.72 3.06 7.05; Ir -2.72 3.06 7.05; Ir 2.72 -5.05 -5.87; Ir -2.72 -5.05 -5.87; Ir -5.44 -3.33 5.18; Ir 0.00 5.68 6.02; Ir 2.72 3.88 -6.87; Ir -2.72 3.88 -6.87; Ir 6.79 5.01 0.13; Ir 2.72 1.31 -7.90; Ir -2.72 1.31 -7.90; Ir -1.36 -3.92 7.46; Ir 1.36 -3.92 7.46; Ir 2.72 0.53 8.08; Ir -2.72 0.53 8.08; Ir 2.72 5.68 6.02; Ir -2.72 5.68 6.02; Ir 0.00 -1.24 -8.69; Ir -4.08 -3.11 -7.19; Ir -6.80 -4.44 -3.56; Ir 6.80 3.73 4.76; Ir 2.71 -1.24 -8.69; Ir -2.72 -1.24 -8.69; Ir 0.00 -2.06 9.00; Ir -6.79 -5.23 3.75; Ir -4.08 -3.91 7.46; Ir 6.80 4.56 -4.59; Ir 5.44 3.06 7.05; Ir -5.44 -5.05 -5.87; Ir 5.44 3.88 -6.87; Ir 2.72 -2.05 9.00; Ir -2.72 -2.05 8.99; Ir 5.44 1.31 -7.90; Ir 1.36 5.00 8.20; Ir -1.36 5.00 8.20; Ir 5.44 0.53 8.08; Ir 1.36 2.45 9.40; Ir -1.36 2.45 9.40; Ir 1.36 3.23 -9.20; Ir -1.36 3.23 -9.20; Ir 5.44 5.68 6.02; Ir -1.36 -5.72 -8.12; Ir 1.36 -5.72 -8.12; Ir 0.00 -3.80 -9.36; Ir -5.44 -1.24 -8.69; Ir -6.80 -3.11 -7.19; Ir 1.36 0.54 -10.29; Ir -1.36 0.54 -10.29; Ir 1.36 -0.13 10.33; Ir -1.36 -0.13 10.33; Ir 4.08 5.00 8.20; Ir 2.72 -3.80 -9.36; Ir -2.72 -3.80 -9.36; Ir 4.08 2.45 9.40; Ir -4.08 2.45 9.40; Ir 4.08 3.23 -9.20; Ir 0.00 -4.69 9.58; Ir -5.44 -2.05 8.99; Ir -4.08 -5.72 -8.12; Ir -6.80 -3.91 7.46; Ir 2.72 -4.69 9.58; Ir -2.72 -4.69 9.58; Ir 4.08 0.54 -10.29; Ir -4.08 0.54 -10.29; Ir 4.08 -0.13 10.33; Ir -4.08 -0.13 10.33; Ir 0.00 -1.73 -11.30; Ir -5.44 -3.80 -9.35; Ir 0.00 5.27 -10.38; Ir 2.72 -1.73 -11.30; Ir -2.72 -1.73 -11.30; Ir 6.79 5.00 8.20; Ir 0.00 2.61 -11.51; Ir 1.36 4.73 10.75; Ir -1.36 4.73 10.75; Ir 6.80 3.23 -9.20; Ir 2.72 5.27 -10.38; Ir -2.72 5.27 -10.38; Ir -5.44 -4.69 9.58; Ir -6.80 -5.72 -8.12; Ir 2.72 2.61 -11.51; Ir -2.72 2.61 -11.51; Ir 1.36 -4.03 -11.57; Ir -1.36 -4.03 -11.57; Ir 4.08 4.73 10.75; Ir -5.44 -1.73 -11.30; Ir 5.44 5.27 -10.38; Ir -4.08 -4.03 -11.57; Ir 5.44 2.61 -11.51; Ir 6.80 4.73 10.75; Ir -6.80 -4.03 -11.57"}, "run_times": ["relaxations with the learned potential PET-MAD, which propose the guest's sites, 3 runs (108 to 200 atoms): 101 to 171 s each on 16 vCPUs (AMD EPYC, Intel Xeon).", "r²SCAN relaxation, 3 runs (108 to 109 atoms): 135 to 451 s each on 8 vCPUs (AMD EPYC).", "r²SCAN single point, with a search for lower electronic states, in the DFT code, 2 runs (108 atoms): 302 to 491 s each on 16 vCPUs (AMD EPYC).", "PBEsol stresses of the perfect crystal, for its lattice, in the DFT code (1 atoms): 5 s on 16 vCPUs (AMD EPYC).", "PBEsol single point, with a search for lower electronic states, in the DFT code, 2 runs (108 atoms): 139 to 180 s each on 8 vCPUs (AMD EPYC).", "RPBE stresses of the perfect crystal, for its lattice, in the DFT code (1 atoms): 5 s on 16 vCPUs (AMD EPYC).", "RPBE single point, with a search for lower electronic states, in the DFT code, 2 runs (108 atoms): 145 to 211 s each on 8 vCPUs (AMD EPYC).", "r²SCAN relaxation, 8 runs (200 to 201 atoms): 14 to 30 s each on one H200.", "r²SCAN relaxation, 8 runs (200 atoms): 314 to 545 s each on 16 vCPUs (AMD EPYC, Intel Xeon).", "r²SCAN single point, with a search for lower electronic states, in the DFT code, 12 runs (200 to 201 atoms): 70 to 142 s each on one H200.", "PBEsol single point, with a search for lower electronic states, in the DFT code, 3 runs (200 atoms): 28 to 39 s each on one H200.", "RPBE single point, with a search for lower electronic states, in the DFT code, 3 runs (200 atoms): 32 to 47 s each on one H200.", "PBEsol single point, with a search for lower electronic states, in the DFT code, 2 runs (200 atoms): 489 to 554 s each on 32 vCPUs (AMD EPYC, Intel Xeon).", "RPBE single point, with a search for lower electronic states, in the DFT code, 2 runs (200 atoms): 700 to 949 s each on 32 vCPUs (AMD EPYC, Intel Xeon)."]}